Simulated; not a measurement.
{"property": "how strain changes a point defect's energies", "host": "polar Hf0.5Zr0.5O2 with its cations ordered", "formula": "HfZrO4", "defect": "La on a site of Zr paired with N on a site of O", "symbol": "La_Zr–N_O", "method": "Plane-wave PAW DFT, in a supercell of 144 sites with one k-point away from Γ, Gaussian smearing of 0.01 eV and no symmetry, at 0 K and without vibrations, dispersion or spin–orbit coupling. Each charge starts from its own lowest site, structure and spin, which a search of many sites, rebonded shapes and random moves had found in r²SCAN and HSE06, without strain and with an older build. HSE06 relaxed the atoms to 0.005 eV/Å without strain, and to 0.01 at each strain of the series. DD-r²SCAN and r²SCAN each moved the atoms again, without strain. Each method has its own lattice and elastic constants, and its cutoff's middle is 510 eV in HSE06, 570 eV in DD-r²SCAN and 570 eV in r²SCAN. DD-r²SCAN is a dielectric-dependent global hybrid on r²SCAN, whose 20.5% of exact exchange is the inverse of r²SCAN's optical permittivity. Each relaxed cell was searched for lower electronic states, with an open shell's net spin held. A strained one starts from the unstrained structure and magnetic order, so another form may come lower under strain. Dipoles come from the stress less the perfect supercell's, averaged over the defect's own symmetry. Charged formation energies have Kumagai and Oba's correction, with r²SCAN's static permittivity and its slope in the strain. Their dipoles take the band edge's own slope, in place of the program's estimated offset.", "known_error": "Against measurements, and as a share of their mean size, HSE06 missed the volumes of 12 dopants in Si, Ge, GaAs and diamond by 20% on average, the pressure shifts of 16 levels in Si, Ge, GaAs and InP by 19%, and the traceless dipoles of 6 defects in Si and diamond by 26%, with every clear sign right. Most of those levels' shifts are largely the band's own. No other host was checked, and so no oxide or nitride.", "definitions": "Strain and stress are positive in tension. The conventional cell's a lies along x and its b in the plane of x and y, and tensors are listed as xx, yy, zz, yz, xz and xy. The elastic dipole is minus the formation energy's slope in the strain, with the atoms' chemical potentials fixed. The relaxation volume is that energy's slope in the pressure, where 1 Å³ is 6.24 meV/GPa. It's the crystal's change of volume at a fixed number of sites. An atom's listed neighbours are only its nearest, and may leave out bonds that are over about a tenth longer. A charged defect's values depend on where its electrons go, and have the Fermi level tied to the valence band's top unless they name the conduction band. Where a strain splits either edge, dipoles and slopes take its mean, while the series takes the highest valence state and the lowest conduction one. Under biaxial strain the crystal is a film on the named plane with a free face, and under uniaxial stress a bar along the named direction with free sides, both by linear elasticity. The values hold only for the printed form and its copies under the host's symmetry. Any form on an unlike site or along an unlike bond wasn't strained, though it can lie close in energy and have slopes of the other sign.", "notes": ["By the search it can also take the charge -2, +4 and +6, at which it wasn't strained.", "All the methods share a supercell and k-point that needn't have the host's symmetry. Where an unpaired electron has nearly equal orbitals to choose from, that can pick one or turn the dipole."], "host_crystal": {"space_group": "Pc", "a_b_c_Å": {"HSE06": [5.256, 5.046, 5.072], "DD-r²SCAN": [5.242, 5.034, 5.059], "r²SCAN": [5.265, 5.051, 5.078]}, "β_in_HSE06_degrees": 90.2, "volume_per_atom_Å3": {"HSE06": 11.21, "DD-r²SCAN": 11.13, "r²SCAN": 11.25}, "bulk_modulus_GPa": {"HSE06": 215, "DD-r²SCAN": 227, "r²SCAN": 214}, "elastic_constants_in_HSE06_GPa": {"C11": 370, "C12": 141, "C13": 105, "C22": 415, "C23": 132, "C25": 3, "C33": 406, "C35": 3, "C44": 95, "C46": -2, "C55": 88, "C66": 130}, "band_gap_eV": {"HSE06": 5.63, "DD-r²SCAN": 6.36, "r²SCAN": 4.47}, "gap_under_pressure_meV_per_GPa": {"HSE06": 10.9, "DD-r²SCAN": 13.5, "r²SCAN": 13.0}, "dipole_to_add_per_unit_charge_for_the_conduction_band_in_HSE06_eV": [-0.3, 3.6, 4.3, 0.0, 0.6, 0.0]}, "states": [{"charge": 2, "net_spin_μB": 0, "structure_in_HSE06": {"point_group_within_0.1_Å": "1", "in_words": "One La has 6 O at 2.20 to 2.44 Å and 1 O at 2.80 Å, and lies on a site of Zr, which in the perfect crystal has 7 neighbours at a mean 2.16 Å. One N lies between the sites, with 2 O at 1.44 to 1.45 Å, 1 Hf at 2.11 Å and 1 Hf at 2.27 Å. A site of O, which in the perfect crystal has 3 neighbours at a mean 2.11 Å, is empty, with 1 La at 2.13 Å, 1 Hf at 2.24 Å and 1 Hf at 2.45 Å from its middle. The host's other largest moves are O by 0.65 Å, Hf by 0.44 Å, O by 0.40 Å and O by 0.31 Å.", "nearest_atoms_Å": ["La 0.70 0.74 -1.47", "N -0.72 -0.55 1.11", "O -1.12 -0.32 2.48", "O -1.98 -0.76 0.43", "Hf -1.82 1.25 1.05", "O 1.48 -1.14 -2.31", "Hf 0.99 -2.05 1.10", "O 2.08 1.94 -0.09", "O 2.27 1.93 -2.81", "O -1.26 -0.26 -2.31", "O 2.38 -0.74 0.22", "O -0.57 2.28 -2.84", "O -0.65 2.31 -0.18"]}, "Bader_charges_and_volumes_in_HSE06": "La +2.19 e and 16.8 Å³; N -0.30 e and 9.4 Å³; the perfect host's Hf +2.78 e and 9.7 Å³; the perfect host's O -1.38 e and 11.9 Å³; the perfect host's Zr +2.74 e and 9.8 Å³", "elastic_dipole_eV": {"HSE06": [21.0, 31.1, 22.6, 2.6, -3.4, -0.8], "DD-r²SCAN": [21.5, 31.9, 23.0, 2.7, -3.3, -1.1], "r²SCAN": [20.7, 31.1, 22.4, 2.6, -3.2, -1.0]}, "relaxation_volume_Å3": {"HSE06": 18.2, "DD-r²SCAN": 17.7, "r²SCAN": 18.2}, "relaxation_volume_with_the_Fermi_level_at_the_conduction_band_Å3": {"HSE06": 21.7, "DD-r²SCAN": 22.0, "r²SCAN": 22.3}, "slopes_of_the_formation_energy": {"meV_per_%_of_biaxial_strain": {"(0 0 1)": {"HSE06": -389, "DD-r²SCAN": -396, "r²SCAN": -382}}, "meV_per_%_of_strain_under_uniaxial_stress": {"[1 0 0]": {"HSE06": -83, "DD-r²SCAN": -78, "r²SCAN": -74}}}}, {"charge": 1, "net_spin_μB": 1, "structure_in_HSE06": {"point_group_within_0.04_Å": "1", "in_words": "One La has 6 O at 2.26 to 2.44 Å, 1 N at 2.66 Å and 1 O at 2.73 Å, and lies 0.24 Å from a site of Zr, which in the perfect crystal has 7 neighbours at a mean 2.16 Å. One N lies between the sites, with 1 O at 1.34 Å, 1 Hf at 2.14 Å and 1 Zr at 2.17 Å. A site of O, which in the perfect crystal has 4 neighbours at a mean 2.19 Å, is empty, with 1 La at 1.90 Å, 1 Hf at 2.40 Å, 1 Zr at 2.50 Å and 1 Hf at 2.67 Å from its middle. The host's other largest moves are Hf by 0.57 Å, O by 0.33 Å, O by 0.32 Å and O by 0.31 Å. The largest moments, in μB, are 0.57 on N and 0.23 on O.", "nearest_atoms_Å": ["N 0.41 1.03 0.44", "La -0.81 -1.01 -0.76", "O 1.04 2.15 0.83", "Hf -1.04 1.53 1.94", "Zr 1.86 1.39 -1.12", "O -0.02 -2.85 -1.80", "O -1.63 -2.05 1.18", "Hf 2.07 -1.07 1.70", "O -2.75 -2.07 -1.72", "O 0.76 0.09 -2.27", "O -2.07 0.45 -2.23", "O -2.36 0.39 0.51", "O 0.96 -2.46 0.72", "O -2.59 2.84 3.18"]}, "Bader_charges_and_volumes_in_HSE06": "La +2.21 e and 16.6 Å³; N -0.56 e and 10.3 Å³", "elastic_dipole_eV": {"HSE06": [23.9, 20.7, 26.2, -2.9, -4.6, 0.0], "DD-r²SCAN": [24.9, 21.2, 26.6, -3.3, -5.1, -0.4], "r²SCAN": [23.6, 20.0, 25.0, -2.9, -4.9, -0.4]}, "relaxation_volume_Å3": {"HSE06": 17.8, "DD-r²SCAN": 17.3, "r²SCAN": 17.3}, "relaxation_volume_with_the_Fermi_level_at_the_conduction_band_Å3": {"HSE06": 19.5, "DD-r²SCAN": 19.5, "r²SCAN": 19.3}, "slopes_of_the_formation_energy": {"meV_per_%_of_biaxial_strain": {"(0 0 1)": {"HSE06": -294, "DD-r²SCAN": -301, "r²SCAN": -285}}, "meV_per_%_of_strain_under_uniaxial_stress": {"[1 0 0]": {"HSE06": -136, "DD-r²SCAN": -137, "r²SCAN": -131}}}}, {"charge": 0, "net_spin_μB": 0, "structure_in_HSE06": {"point_group_within_0.1_Å": "1", "in_words": "One La has 6 O at 2.32 to 2.52 Å, 1 N at 2.44 Å and 1 O at 2.88 Å, and lies 0.30 Å from a site of Zr, which in the perfect crystal has 7 neighbours at a mean 2.16 Å. One N has 1 O at 1.51 Å, 1 Zr at 2.11 Å and 1 Hf at 2.13 Å, and lies 0.77 Å from a site of O, which in the perfect crystal has 3 neighbours at a mean 2.10 Å. The host's other largest moves are Zr by 0.33 Å.", "nearest_atoms_Å": ["La -0.40 1.10 0.34", "N 0.41 -1.09 -0.36", "O 0.94 -2.42 -0.81", "Zr 2.32 -1.22 0.53", "Hf -0.29 -1.36 -2.35", "O 0.94 2.45 1.69", "O -2.42 0.25 -0.48", "O -1.19 0.28 2.41", "O 1.12 2.46 -1.00", "O -1.68 2.77 -0.98", "O -1.82 2.72 1.67", "O 1.42 -0.23 2.14"]}, "Bader_charges_and_volumes_in_HSE06": "La +2.18 e and 16.5 Å³; N -1.00 e and 11.4 Å³", "elastic_dipole_eV": {"HSE06": [16.2, 14.6, 20.4, -2.2, 0.8, 3.7], "DD-r²SCAN": [17.2, 15.1, 20.8, -2.3, 1.1, 3.7], "r²SCAN": [16.2, 14.5, 19.9, -2.3, 0.9, 3.7]}, "relaxation_volume_Å3": {"HSE06": 12.8, "DD-r²SCAN": 12.6, "r²SCAN": 12.7}, "slopes_of_the_formation_energy": {"meV_per_%_of_biaxial_strain": {"(0 0 1)": {"HSE06": -189, "DD-r²SCAN": -198, "r²SCAN": -187}}, "meV_per_%_of_strain_under_uniaxial_stress": {"[1 0 0]": {"HSE06": -86, "DD-r²SCAN": -90, "r²SCAN": -84}}}}], "levels": [{"transition": "(+2/+1)", "notes": ["These charges' lowest forms are different centres, on unlike sites, along unlike axes or with their parts exchanged. So this level and its shifts hold only if the defect can move from one to the other."], "above_the_valence_band_eV": {"HSE06": 1.85, "DD-r²SCAN": 1.99, "r²SCAN": 0.9}, "growth_of_its_distance_from_the_valence_band_meV_per_GPa": {"HSE06": -3, "DD-r²SCAN": -3, "r²SCAN": -6}, "growth_of_its_distance_from_the_conduction_band_meV_per_GPa": {"HSE06": 13, "DD-r²SCAN": 16, "r²SCAN": 19}}, {"transition": "(+1/0)", "notes": ["These charges' lowest forms are different centres, on unlike sites, along unlike axes or with their parts exchanged. So this level and its shifts hold only if the defect can move from one to the other."], "above_the_valence_band_eV": {"HSE06": 1.93, "DD-r²SCAN": 2.24, "r²SCAN": 1.11}, "growth_of_its_distance_from_the_valence_band_meV_per_GPa": {"HSE06": -31, "DD-r²SCAN": -29, "r²SCAN": -29}, "growth_of_its_distance_from_the_conduction_band_meV_per_GPa": {"HSE06": 42, "DD-r²SCAN": 43, "r²SCAN": 42}}], "agreement_of_the_methods": "Each of the defect's volumes and slopes has 3 methods. Of the 15 that aren't close to zero, they agree on every sign, and their range is a median 4% of the largest size. They agree on the order of the charges' volumes.", "series_in_HSE06": {"hydrostatic_pressure": {"volume_change_%": [-1.5, 0.0, 1.5], "pressure_GPa": [3.38, 0.0, -3.06], "band_gap_eV": [5.668, 5.627, 5.598], "charge_+2": {"change_in_formation_energy_meV": [365, 0, -364], "the_same_at_the_conduction_band_meV": [447, 0, -422], "mean_distance_from_La_to_its_6_nearest_O_Å": [2.339, 2.351, 2.363], "mean_distance_from_N_to_its_2_nearest_O_Å": [1.441, 1.443, 1.444]}, "charge_+1": {"change_in_formation_energy_meV": [357, 0, -358], "the_same_at_the_conduction_band_meV": [398, 0, -387], "mean_distance_from_La_to_its_6_nearest_O_Å": [2.376, 2.388, 2.399], "mean_distance_from_N_to_its_1_nearest_O_Å": [1.344, 1.345, 1.346]}, "charge_0": {"change_in_formation_energy_meV": [261, 0, -253], "mean_distance_from_La_to_its_6_nearest_O_Å": [2.403, 2.413, 2.424], "mean_distance_from_N_to_its_1_nearest_O_Å": [1.504, 1.506, 1.507]}, "(+2/+1)_between_different_centres_above_the_valence_band_eV": [1.841, 1.849, 1.856], "(+1/0)_between_different_centres_above_the_valence_band_eV": [1.834, 1.929, 2.034], "notes": ["At -1.5%, the two levels of the charge +1 are in reverse order, so these forms give it no stable range there, though another of its centres might."]}, "biaxial_strain_on_(0 0 1)": {"strain_%": [-2.0, -1.0, 0.0, 1.0, 2.0], "stress_GPa": [-10.21, -4.89, 0.0, 4.36, 8.01], "volume_change_per_unit_strain": 1.42, "band_gap_eV": [5.648, 5.638, 5.627, 5.625, 5.643], "rise_of_the_valence_top_beyond_its_mean_slope_meV": [0, -1, 0, -4, -19], "charge_+2": {"change_in_formation_energy_meV": [774, 386, 0, -387, -773], "the_same_at_the_conduction_band_meV": [816, 409, 0, -390, -740], "mean_distance_from_La_to_its_6_nearest_O_Å": [2.326, 2.338, 2.351, 2.364, 2.377], "mean_distance_from_N_to_its_2_nearest_O_Å": [1.44, 1.441, 1.443, 1.443, 1.444]}, "charge_+1": {"change_in_formation_energy_meV": [557, 285, 0, -303, -626], "the_same_at_the_conduction_band_meV": [579, 297, 0, -304, -610], "mean_distance_from_La_to_its_6_nearest_O_Å": [2.37, 2.378, 2.388, 2.396, 2.404], "mean_distance_from_N_to_its_1_nearest_O_Å": [1.339, 1.342, 1.345, 1.347, 1.346]}, "charge_0": {"change_in_formation_energy_meV": [384, 192, 0, -183, -345], "mean_distance_from_La_to_its_6_nearest_O_Å": [2.394, 2.404, 2.413, 2.424, 2.435], "mean_distance_from_N_to_its_1_nearest_O_Å": [1.498, 1.502, 1.506, 1.508, 1.509]}, "(+2/+1)_between_different_centres_above_the_valence_band_eV": [1.633, 1.748, 1.849, 1.933, 1.995], "(+1/0)_between_different_centres_above_the_valence_band_eV": [1.756, 1.836, 1.929, 2.049, 2.211]}, "uniaxial_stress_along_[1 0 0]": {"strain_%": [-1.0, 0.0, 1.0], "stress_GPa": [-3.24, 0.0, 2.98], "volume_change_per_unit_strain": 0.55, "band_gap_eV": [5.607, 5.627, 5.648], "charge_+2": {"change_in_formation_energy_meV": [83, 0, -81], "the_same_at_the_conduction_band_meV": [43, 0, -38], "mean_distance_from_La_to_its_6_nearest_O_Å": [2.348, 2.351, 2.353], "mean_distance_from_N_to_its_2_nearest_O_Å": [1.442, 1.443, 1.443]}, "charge_+1": {"change_in_formation_energy_meV": [135, 0, -134], "the_same_at_the_conduction_band_meV": [116, 0, -113], "mean_distance_from_La_to_its_6_nearest_O_Å": [2.384, 2.388, 2.391], "mean_distance_from_N_to_its_1_nearest_O_Å": [1.344, 1.345, 1.346]}, "charge_0": {"change_in_formation_energy_meV": [88, 0, -84], "mean_distance_from_La_to_its_6_nearest_O_Å": [2.41, 2.413, 2.416], "mean_distance_from_N_to_its_1_nearest_O_Å": [1.505, 1.506, 1.506]}, "(+2/+1)_between_different_centres_above_the_valence_band_eV": [1.902, 1.849, 1.796], "(+1/0)_between_different_centres_above_the_valence_band_eV": [1.882, 1.929, 1.98], "notes": ["At -1%, the two levels of the charge +1 are in reverse order, so these forms give it no stable range there, though another of its centres might."]}}, "run_times": ["HSE06 relaxation and search for lower states of the perfect supercell, in the DFT code (144 atoms): 38 s on one H100.", "HSE06 relaxation and search for lower states, in the DFT code, 3 runs (144 atoms): 41 to 42 s each on one H100.", "HSE06 relaxations and searches for lower states under strain of the perfect supercell, in the DFT code, 2 runs (144 atoms): 71 to 140 s each on one H200.", "HSE06 relaxations and searches for lower states under strain of the perfect supercell, in the DFT code (144 atoms): 72 s on one H100.", "HSE06 relaxations and searches for lower states under strain, in the DFT code, 3 runs (144 atoms): 259 to 332 s each on one H100.", "DD-r²SCAN relaxation and search for lower states of the perfect supercell, in the DFT code (144 atoms): 51 s on one H100.", "DD-r²SCAN relaxation and search for lower states, in the DFT code, 3 runs (144 atoms): 47 to 53 s each on one H100.", "r²SCAN relaxation and search for lower states of the perfect supercell, in the DFT code (144 atoms): 185 s on 8 vCPUs (AMD EPYC).", "r²SCAN relaxation and search for lower states, in the DFT code, 3 runs (144 atoms): 315 to 392 s each on 8 vCPUs (AMD EPYC 9755)."]}